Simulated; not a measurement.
{"material": "amorphous Si₄₅Y₂₉Al₂₁Ti₅ oxynitride with 30% N", "family": "silicate, aluminate and oxynitride glasses", "design": {"Al": 21, "Mg": 0, "Sr": 0, "La": 0, "Y": 29, "Sc": 0, "Ta": 0, "Ti": 5, "nitrogen": 30}, "nominal_atomic_percent": {"Si": 17.84, "Y": 11.5, "Al": 8.33, "Ti": 1.98, "O": 42.24, "N": 18.1}, "method": "One small cell of this glass, which a learned potential quenched from the melt. r²SCAN in the DFT code relaxed the atoms without spin, in a cell whose volume the potential had set, and HSE06 was run on the result. A gap lies between a cell's highest filled and lowest empty levels at Γ, so tail and defect states count. The formation energy is from the elements' crystals and O₂ and N₂ molecules, with no correction. The quench is many orders of magnitude faster than any real melt's, and the glass has no hydrogen or pores, so a deposited film may be denser or lighter. This composition may crystallise, unmix or lose nitrogen when it is really melted.", "check_against_measurements": "None of these values has been checked against measurements.", "atoms_in_the_cell": {"Al": 6, "N": 15, "O": 34, "Si": 15, "Ti": 2, "Y": 9}, "shows_crystalline_order": false, "formation_energy_ev_per_atom": -2.607, "r2scan_gap_ev": 3.304, "hse06_gap_ev": 4.359, "relaxation": {"converged": true, "steps": 6, "energy_change_ev": -0.135, "largest_force_left_ev_per_angstrom": 0.031}, "structure_from_the_learned_potential": {"cubic_cell_side_angstrom": 10.103, "positions_angstrom": {"Al": [[6.751, 2.603, 5.238], [4.526, 9.34, 2.609], [1.684, 9.997, 3.745], [8.608, 7.898, 9.847], [8.822, 8.825, 2.974], [7.125, 4.572, 1.736]], "N": [[1.993, 8.723, 5.033], [3.169, 5.123, 5.601], [9.444, 8.771, 6.286], [5.357, 6.756, 4.875], [5.046, 2.392, 4.431], [3.85, 0.57, 6.626], [1.384, 8.187, 8.286], [0.747, 6.472, 6.262], [6.252, 5.744, 7.991], [1.439, 5.055, 8.101], [6.602, 2.729, 2.105], [3.223, 0.421, 9.222], [6.566, 8.577, 6.94], [3.837, 4.88, 9.415], [1.026, 0.734, 7.365]], "O": [[1.552, 3.314, 10.077], [6.285, 1.264, 6.281], [6.903, 7.923, 9.54], [2.826, 2.759, 7.873], [8.006, 6.476, 6.046], [9.252, 9.5, 9.006], [0.032, 3.936, 3.194], [1.034, 3.684, 5.712], [2.055, 5.563, 2.325], [3.236, 7.868, 0.662], [4.851, 9.757, 4.36], [5.858, 3.08, 8.752], [8.997, 7.908, 1.437], [1.574, 1.686, 3.435], [9.495, 6.584, 8.962], [5.995, 5.12, 0.538], [2.834, 9.748, 2.423], [4.464, 7.856, 8.206], [7.777, 0.235, 2.49], [9.002, 2.064, 8.609], [7.288, 5.899, 2.948], [5.365, 7.762, 2.469], [3.681, 2.747, 1.997], [5.29, 0.386, 1.523], [4.861, 4.611, 3.136], [8.619, 4.242, 7.328], [8.367, 2.231, 4.846], [10.063, 9.937, 3.43], [6.554, 4.257, 5.793], [7.358, 0.876, 0.033], [9.993, 1.202, 0.799], [8.693, 4.613, 0.99], [9.863, 7.441, 3.902], [7.495, 8.262, 4.233]], "Si": [[7.421, 5.209, 6.854], [0.566, 7.869, 5.267], [0.721, 6.648, 7.97], [2.644, 1.111, 7.708], [7.843, 8.112, 5.967], [5.479, 4.61, 9.14], [4.869, 0.958, 5.367], [6.736, 1.064, 1.589], [5.039, 2.968, 2.826], [0.283, 9.37, 7.627], [8.969, 0.91, 9.71], [6.384, 7.111, 3.593], [2.539, 3.987, 8.944], [1.663, 5.036, 6.335], [6.119, 7.505, 8.182]], "Ti": [[3.056, 8.621, 9.218], [4.867, 5.038, 5.032]], "Y": [[9.629, 4.118, 9.308], [3.937, 5.972, 1.361], [3.984, 8.242, 5.913], [2.283, 1.372, 1.058], [9.418, 1.924, 2.954], [9.973, 5.896, 2.375], [9.715, 2.315, 6.494], [5.599, 0.988, 8.394], [2.128, 3.793, 3.659]]}}, "structure_relaxed_by_dft": {"cubic_cell_side_angstrom": 10.103, "positions_angstrom": {"Al": [[6.748, 2.589, 5.203], [4.528, 9.357, 2.616], [1.682, 9.992, 3.739], [8.585, 7.901, 9.857], [8.829, 8.831, 2.973], [7.126, 4.577, 1.72]], "N": [[1.986, 8.704, 4.993], [3.19, 5.148, 5.624], [9.456, 8.738, 6.282], [5.349, 6.746, 4.87], [5.028, 2.382, 4.415], [3.846, 0.575, 6.657], [1.407, 8.191, 8.256], [0.752, 6.464, 6.25], [6.256, 5.741, 7.994], [1.438, 5.061, 8.115], [6.598, 2.749, 2.103], [3.22, 0.408, 9.233], [6.578, 8.558, 6.942], [3.834, 4.864, 9.45], [1.013, 0.751, 7.348]], "O": [[1.521, 3.34, 10.091], [6.265, 1.263, 6.262], [6.882, 7.907, 9.554], [2.819, 2.756, 7.908], [8.012, 6.454, 6.038], [9.252, 9.5, 8.984], [0.071, 3.96, 3.228], [1.088, 3.672, 5.735], [2.068, 5.561, 2.307], [3.22, 7.888, 0.651], [4.819, 9.747, 4.378], [5.847, 3.078, 8.746], [8.996, 7.939, 1.43], [1.564, 1.685, 3.443], [9.493, 6.594, 8.975], [6.016, 5.119, 0.515], [2.845, 9.78, 2.422], [4.477, 7.856, 8.213], [7.775, 0.257, 2.527], [9.004, 2.064, 8.607], [7.261, 5.903, 2.932], [5.391, 7.794, 2.474], [3.663, 2.742, 1.98], [5.289, 0.417, 1.537], [4.818, 4.605, 3.112], [8.618, 4.243, 7.324], [8.376, 2.223, 4.848], [10.059, 9.947, 3.439], [6.55, 4.242, 5.778], [7.378, 0.874, 0.051], [9.996, 1.2, 0.801], [8.717, 4.592, 1.027], [9.858, 7.438, 3.888], [7.493, 8.261, 4.243]], "Si": [[7.408, 5.193, 6.84], [0.567, 7.855, 5.246], [0.713, 6.647, 7.964], [2.63, 1.114, 7.724], [7.853, 8.09, 5.974], [5.47, 4.609, 9.138], [4.849, 0.955, 5.369], [6.748, 1.072, 1.602], [5.022, 2.962, 2.808], [0.295, 9.373, 7.604], [8.981, 0.903, 9.703], [6.387, 7.113, 3.6], [2.524, 3.992, 8.967], [1.682, 5.038, 6.359], [6.124, 7.498, 8.179]], "Ti": [[3.065, 8.603, 9.206], [4.867, 5.021, 5.008]], "Y": [[9.603, 4.116, 9.319], [3.944, 5.981, 1.367], [3.941, 8.203, 5.926], [2.286, 1.371, 1.05], [9.45, 1.926, 2.956], [10.022, 5.888, 2.374], [9.715, 2.365, 6.493], [5.585, 0.996, 8.364], [2.153, 3.791, 3.659]]}}, "run_times": ["a learned potential's quench at 7 K/ps in LAMMPS, 4 melts to a run, 4 runs (401 atoms): 4,812 to 4,849 s each on 4 vCPUs (AMD EPYC).", "a learned potential's quench of 6 small cells in LAMMPS (78 atoms): 243 s on 4 vCPUs (Intel Xeon).", "r²SCAN relaxation, 6 runs (78 to 81 atoms): 16 to 114 s each on 16 vCPUs (AMD EPYC, Intel Xeon).", "r²SCAN single point, 6 runs (78 to 81 atoms): 5 to 28 s each on 16 vCPUs (AMD EPYC, Intel Xeon).", "HSE06 single point, 6 runs (78 to 81 atoms): 13 to 29 s each on 16 vCPUs (AMD EPYC, Intel Xeon)."]}